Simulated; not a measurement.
{"reaction": "TaI5 + SiH4 → Ta(SiH3)I4 + HI", "what": "Silylation in the gas: the SiH3 of SiH4 takes the place of I on Ta, and that leaves with its H.", "about": "One reaction of two uncharged molecules in the gas. The first is a precursor for atomic layer or chemical vapour deposition, a fragment of one or the product of its earlier exchanges, and the other a co-reactant, etchant, by-product or radical that it may meet. Such reactions run where doses overlap, and are only analogues of those on a surface. The reaction was listed by rule, so the same pair may react faster in another way, and its molecules may never have been made. Each is taken as a monomer, though some, such as BH3 and many of Al's, dimerise. Formulas show which atoms are joined, and no multiple bonds.", "method": {"program": "PySCF 2.15.1, in Gaussian basis sets with density fitting. Elements beyond Kr have scalar-relativistic core potentials, and lighter ones no relativity.", "search": "The learned potential OrbMol-v2 searched each molecule's shapes, conformers and spins. It sought the path from random guesses with the bonds half made, and by drawing the free molecules together, and followed each saddle down on both sides. Isomers of one complex are taken to interconvert freely.", "structures": "The lowest few forms of each molecule and the lowest path's saddles were relaxed in ωB97X-D3(BJ), in def2-TZVP with def2-SVP on C and H. So were that path's intermediates, and the reactants' complex and the deepest one where the potential binds them by over 34 kJ/mol, in one whole spin. That functional also gave the harmonic vibrations (by finite differences), the dipoles, the Mayer bond orders and the Hirshfeld charges, whose free atoms are spherical, spin-restricted Hartree–Fock ones.", "energies": "Single points on those structures in def2-TZVPD, with no counterpoise correction. ωB97M-V is the main method, and each molecule has the spin that is lowest in it. Open shells are unrestricted, and so is a singlet saddle, pair's complex or molecule with a partly filled d shell, where ωB97X-D3(BJ) finds that lower. Those states were tested for stability only in that functional, from which the others start. The d⁰ molecules of Cr, Ru and Os were tested too, unless a doubt says otherwise, but are taken as open shells only where all four functionals prefer that by 8 kJ/mol or more, since exact exchange favours it. Other singlet molecules are restricted and untested. r²SCAN has no exact exchange, and usually puts barriers too low. Spin–orbit coupling is left out, but for the levels of free O, OH and halogen atoms, which are from separate first-order PBE0 runs in our DFT code.", "CCSD(T)": "On restricted Hartree–Fock orbitals with a frozen core, in def2-TZVPP, plus MP2's change on going to def2-QZVPP. It isn't extrapolated to a complete basis. Transition metals' outer s and p shells, and the d shells of Ga to Br and In to I, are correlated in these valence bases with no counterpoise correction, which overbinds their saddles and complexes (by up to 26 kJ/mol, or 39%, in a few tests in MP2).", "thermal_terms": "Ideal gases at 1 bar, of rigid rotors with unscaled harmonic vibrations, each in one conformer. The entropy of modes under about 100 cm⁻¹ is damped by Grimme's formula. All the methods share these terms.", "rates": "Transition-state theory from the free reactants over each saddle, with Eckart's tunnelling. That is in series with their meeting, as hard spheres 5 Å across, and with the products' parting, by detailed balance with such a meeting (or for a single product, with its falling apart at kT/h). They're forward rates, in the limit of high pressure, with any complex in a steady state. An error of 10 kJ/mol changes one eightfold at 300 °C. The shared entropies' error can be tenfold too, and isn't in the spread."}, "known_errors": ["Against measurements on small molecules, ωB97M-V missed three of our five marks. Its reaction enthalpies are off by 7 kJ/mol on average (8%) in 27 cases with no transition metal, which passed, and by 20 (24%) in 14 with one, which missed. Its 16 rates of abstraction are off threefold on average, which passed. Its 12 other rates are off twentyfold, and their changes between like cases by 106%, which missed. The worst are its only two of transition metals: Ti(NMe2)4 with NH3 is ten million times too slow, for no known reason, and Fe(CO)4 with H2, which changes spin, 20,000 times too fast. Its 20 activation energies are off by 7 kJ/mol (42%), which missed. In that order CCSD(T), which lacks that Ti case, is off by 6%, 16%, elevenfold, eightfold and 21%. Four more cases have no calculated rate. Nearly all the rates are of silanes and germanes, and none is of Mo, W, Ru, Rh or Ir, nor of an exchange between centres, a silylation, an addition to an oxo or a transfer of O.", "In 47 random cases with a rate, most of them small, a separate search from other random starts gave one over ten times higher in 1 (2%), by 300,000 times, and over ten times lower in 2.", "DFT refines only the potential's lowest saddle for a stage, unless that fails. "], "molecules": {"TaI5": {"spin": "singlet", "reacting_bonds": ["Ta–I 2.61 Å, order 1.26"], "charges_e": ["Ta +0.34"], "dipole_D": 0.01, "symmetry_number": 6}, "SiH4": {"spin": "singlet", "reacting_bonds": ["H–Si 1.48 Å, order 0.96"], "dipole_D": 0.0, "symmetry_number": 12}, "Ta(SiH3)I4": {"spin": "singlet", "reacting_bonds": ["Ta–Si 2.61 Å, order 0.95"], "charges_e": ["Ta +0.29"], "dipole_D": 1.05, "symmetry_number": 2}, "HI": {"spin": "singlet", "reacting_bonds": ["H–I 1.61 Å, order 0.99"], "dipole_D": 0.51, "symmetry_number": 1}}, "reaction_enthalpy_at_298_K_kJ_mol": {"ωB97M-V": 92.1, "PW6B95-D3(BJ)": 102.4, "PBE0-D3(BJ)": 94.2, "r²SCAN-D4": 102.7, "CCSD(T)": 102.5, "range": "10.6 kJ/mol, 11% of their mean size", "signs": "agree"}, "of_which_zero_point_kJ_mol": -3.1, "reaction_entropy_at_298_K_J_mol_K": 14.9, "ωB97M-V_reaction_free_energy_at_1_bar_kJ_mol": {"100 °C": 86.5, "200 °C": 84.6, "300 °C": 82.6, "400 °C": 80.5}, "paths": [{"whole_spin": "singlet", "tries": 192, "path": "The lowest found. A lower one may exist.", "stages": [{"saddle_between": "the reactants' complex and the products' complex, by descents in DFT", "imaginary_mode_cm-1": "42i", "enthalpy_over_the_free_reactants_at_298_K_kJ_mol": {"ωB97M-V": 104.2, "PW6B95-D3(BJ)": 98.7, "PBE0-D3(BJ)": 90.8, "r²SCAN-D4": 104.6, "range": "13.8 kJ/mol, 14% of their mean size", "signs": "agree"}, "of_which_zero_point_kJ_mol": 0.2, "entropy_at_298_K_J_mol_K": -145.0, "parting": ["Ta–I 3.66 Å, order 0.25", "H–Si 2.14 Å, order 0.06"], "forming": ["Ta–Si 2.64 Å, order 0.90", "H–I 1.65 Å, order 0.78"], "charge_on_the_first_reactants_atoms_e": 0.1, "structure_Å": "Ta 0.00 0.00 0.00; I -0.66 -1.00 2.34; I -0.40 2.52 0.55; I -0.12 0.17 -2.62; I 2.54 -0.38 0.18; I -3.61 0.54 -0.26; Si -1.18 -2.27 -0.66; H -1.80 -2.40 -2.00; H -2.06 -2.95 0.32; H -2.32 -0.49 -0.37; H 0.14 -2.97 -0.69"}]}], "rates": {"°C": [100, 200, 300, 400], "log10_rate_constant_cm3_per_molecule_and_s": {"ωB97M-V": [-28.6, -25.3, -23.2, -21.6], "PW6B95-D3(BJ)": [-27.8, -24.7, -22.7, -21.2], "PBE0-D3(BJ)": [-26.7, -23.9, -21.9, -20.6], "r²SCAN-D4": [-28.7, -25.4, -23.2, -21.6], "range": [2.0, 1.5, 1.3, 1.0]}, "ωB97M-V_log10_chance_per_collision": [-19.2, -16.0, -13.9, -12.3], "ωB97M-V_limited_at_300_°C_by": "a saddle", "ωB97M-V_tunnelling_factor_at_the_highest_saddle": [1.0, 1.0, 1.0, 1.0]}, "run_times": ["search over shapes, conformers and spins, with the learned potential OrbMol-v2, 4 runs (2 to 9 atoms): 7 to 27 s each on 4 vCPUs (AMD EPYC, Intel Xeon).", "ωB97X-D3(BJ) relaxations and vibrations, and single points in four functionals, in PySCF, 2 runs (6 to 9 atoms): 1,069 to 4,950 s each on 8 vCPUs (AMD EPYC).", "ωB97X-D3(BJ) relaxations and vibrations, and single points in four functionals, in PySCF, 2 runs (2 to 5 atoms): 11 to 24 s each on 4 vCPUs (AMD EPYC).", "search for a reaction's path, with the learned potential OrbMol-v2, 2 runs (11 atoms): 193 to 360 s each on 16 vCPUs (AMD EPYC).", "ωB97X-D3(BJ) saddle search and vibrations, and single points in four functionals, in PySCF (11 atoms): 3,906 s on 16 vCPUs (AMD EPYC).", "CCSD(T) in a triple-zeta basis, and MP2 in that and a quadruple-zeta one, in PySCF, 2 runs (6 to 9 atoms): 3,998 to 4,068 s each on 32 vCPUs (AMD EPYC).", "CCSD(T) in a triple-zeta basis, and MP2 in that and a quadruple-zeta one, in PySCF, 2 runs (2 to 5 atoms): 5 to 38 s each on 4 vCPUs (AMD EPYC)."]}